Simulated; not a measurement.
{"series": "Ordered monolayers: R = benzyl; α-quartz SiO₂(0001) with 9.7 geminal silanols per nm²; 3.25 molecules per nm²", "what_changes": "the head", "about": "These values are gathered from the members' own records, and the series may have further members that aren't given here. A pair of members is compared in the methods that have both. The methods disagree on it if two put it in opposite orders, each by more than any stated margin, and it's otherwise too close to tell if one is within that margin. Signs are counted likewise. A percentage is null where the mean size is within the margin. Agreement between methods doesn't show that they're right.", "quantities": [{"quantity": "the energy of the equation, per molecule, in eV", "methods_and_checks": ["Plane-wave PAW DFT in VASP 6.6.1, at 0 K with no vibrations. rev-vdW-DF2 relaxed the structures, and r²SCAN+rVV10, optB88-vdW and BEEF-vdW are single points on those. These calculations missed our marks against measured monolayers, as their changes of work function are off by 69 to 87%, mostly too negative, and their energies are unchecked. A second, harder search of 55 random layers found a packing over 0.1 eV lower for 3 of them, by up to 0.3 eV (16%). It moved their changes of work function, which depend strongly on the packing, by about 0.14 eV (12%) on average, and by up to 1.6 eV."], "members": [{"member": "O–H* + R–Si(OH)₃ → O–Si(OH)₂R* + H₂O", "rev-vdW-DF2": -0.71, "r²SCAN+rVV10": -0.79, "optB88-vdW": -0.96, "BEEF-vdW": -0.44}, {"member": "O–H* + R–SiMe₂(NMe₂) → O–SiMe₂R* + HNMe₂", "note": "This layer is overcrowded: in rev-vdW-DF2 that of 2.44 per nm², at -0.87 eV a molecule, is lower even per area.", "rev-vdW-DF2": -0.41, "r²SCAN+rVV10": -0.55, "optB88-vdW": -0.7, "BEEF-vdW": -0.16}], "agreement": {"margin": 0.1, "all methods": {"on_each_member's_sign": {"agree": 2, "disagree": 0}, "on_each_pair's_order": {"agree": 1, "disagree": 0}}, "r²SCAN+rVV10 against rev-vdW-DF2": {"on_each_member's_sign": {"agree": 2, "disagree": 0}, "on_each_pair's_order": {"agree": 1, "disagree": 0}, "mean_difference": -0.11, "mean_absolute_difference_as_percent_of_the_mean_size": 19.6, "mean_absolute_difference_in_changes_between_members_as_percent_of_their_mean_size": 20.0}, "optB88-vdW against rev-vdW-DF2": {"on_each_member's_sign": {"agree": 2, "disagree": 0}, "on_each_pair's_order": {"agree": 1, "disagree": 0}, "mean_difference": -0.27, "mean_absolute_difference_as_percent_of_the_mean_size": 48.2, "mean_absolute_difference_in_changes_between_members_as_percent_of_their_mean_size": 13.3}, "BEEF-vdW against rev-vdW-DF2": {"on_each_member's_sign": {"agree": 2, "disagree": 0}, "on_each_pair's_order": {"agree": 1, "disagree": 0}, "mean_difference": 0.26, "mean_absolute_difference_as_percent_of_the_mean_size": 46.4, "mean_absolute_difference_in_changes_between_members_as_percent_of_their_mean_size": 6.7}}}, {"quantity": "the change of work function, in eV", "methods_and_checks": ["Plane-wave PAW DFT in VASP 6.6.1, at 0 K with no vibrations. rev-vdW-DF2 relaxed the structures, and r²SCAN+rVV10, optB88-vdW and BEEF-vdW are single points on those. These calculations missed our marks against measured monolayers, as their changes of work function are off by 69 to 87%, mostly too negative, and their energies are unchecked. A second, harder search of 55 random layers found a packing over 0.1 eV lower for 3 of them, by up to 0.3 eV (16%). It moved their changes of work function, which depend strongly on the packing, by about 0.14 eV (12%) on average, and by up to 1.6 eV."], "members": [{"member": "O–H* + R–Si(OH)₃ → O–Si(OH)₂R* + H₂O", "rev-vdW-DF2": -0.62, "r²SCAN+rVV10": -0.6, "optB88-vdW": -0.63, "BEEF-vdW": -0.62}, {"member": "O–H* + R–SiMe₂(NMe₂) → O–SiMe₂R* + HNMe₂", "note": "This layer is overcrowded: in rev-vdW-DF2 that of 2.44 per nm², at -0.87 eV a molecule, is lower even per area.", "rev-vdW-DF2": -1.1, "r²SCAN+rVV10": -1.08, "optB88-vdW": -1.1, "BEEF-vdW": -1.09}], "agreement": {"margin": 0.3, "all methods": {"on_each_member's_sign": {"agree": 2, "disagree": 0}, "on_each_pair's_order": {"agree": 1, "disagree": 0}}, "r²SCAN+rVV10 against rev-vdW-DF2": {"on_each_member's_sign": {"agree": 2, "disagree": 0}, "on_each_pair's_order": {"agree": 1, "disagree": 0}, "mean_difference": 0.02, "mean_absolute_difference_as_percent_of_the_mean_size": 2.3, "mean_absolute_difference_in_changes_between_members_as_percent_of_their_mean_size": 0.0}, "optB88-vdW against rev-vdW-DF2": {"on_each_member's_sign": {"agree": 2, "disagree": 0}, "on_each_pair's_order": {"agree": 1, "disagree": 0}, "mean_difference": -0.005, "mean_absolute_difference_as_percent_of_the_mean_size": 0.6, "mean_absolute_difference_in_changes_between_members_as_percent_of_their_mean_size": 2.1}, "BEEF-vdW against rev-vdW-DF2": {"on_each_member's_sign": {"agree": 2, "disagree": 0}, "on_each_pair's_order": {"agree": 1, "disagree": 0}, "mean_difference": 0.005, "mean_absolute_difference_as_percent_of_the_mean_size": 0.6, "mean_absolute_difference_in_changes_between_members_as_percent_of_their_mean_size": 2.1}}}]}